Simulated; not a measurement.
{"subject": "Diffusion of H along the Σ9 (114)[1-10] symmetric tilt boundary of W (bcc)", "series": ["Solutes and the host's own atoms diffusing along the Σ9 (114)[1-10] symmetric tilt boundary of W (bcc), in which the moving element changes", "Diffusion of H along grain boundaries of W (bcc), in which the boundary changes", "Diffusion of H along the Σ9 (114)[1-10] symmetric tilt boundary of metals, in which the host changes"], "method": "Plane-wave PAW r²SCAN, at a cutoff of 510 eV, with no spin–orbit coupling, zero-point energy, tunnelling or entropy. The periodic cell has 136 sites and one defect, 9.0 Å from its images. Its size is fixed, as are the atoms at its second boundary, 13.0 Å away. The perfect crystal's cell has 128 sites, and meshes that are about as dense. A learned potential proposed the defect's forms and the hops between them, some of several atoms at once, within about 4.5 Å of the boundary. An optimiser of ours then relaxed on r²SCAN's forces the forms that might be lowest, and the forms and saddles of the lowest routes, aiming at 0.03 eV/Å, on 4 k-points and with a Gaussian smearing of 0.25 eV. Those runs had no spin. Hops in which atoms pass from site to site in a ring round the cell were left out. Each relaxed hop was traced from end to end, in steps that move no atom by more than about 0.7 Å, so a short one may have no points but its ends and its top. No frequencies were calculated. Each energy is a single point on 24 k-points, with a search for lower electronic states, extrapolated from a smearing of 0.15 eV. There the program solves a few k-points and interpolates to the rest, and the search's trials take a coarser mesh. The other methods are such single points on r²SCAN's deciding structures, on 24 k-points, scaled to their own volume of W: PBEsol (480 eV, lengths × 0.9952) and RPBE (480 eV, lengths × 1.0091). Lengths, charges and moments are r²SCAN's. A route is a chain of hops that carries H on without end, at least partly along the named direction, and its migration barrier is its highest point over that defect's lowest form. Each activation energy counts from the lowest state in its own cell, so where the boundary binds the mover it can have a higher one than the crystal and still carry more. An activation energy adds the cost of forming that defect from the lowest state of H in the same cell, with the host's atoms taken from or given to the perfect crystal. H was made to travel only as an interstitial.", "known_errors": "In random cases without a gap, a second search, twice as hard and on another potential, changed the easiest direction's value by 0.03 eV on average (2% of the mean value), and by over 0.1 eV in 4 of 32, and the other direction's by 0.02 eV on average (1% of the mean value), and by over 0.1 eV in 3 of 32. In tests, mostly of metals' grain boundaries, a new search in a cell of about twice the area changed the easiest direction's value by 0.15 eV on average (8% of the mean value), and by over 0.1 eV in 7 of 12, and the other direction's by 0.13 eV on average (6% of the mean value), and by over 0.1 eV in 3 of 11. One ordered boundary or interface at 0 K isn't a real one, which is more disordered and has many routes.", "lab_check": "This sort missed its lab check, of activation energies in metals. Differences between guests in one metal were off by 0.41 eV, or 148% of their measured size. Differences between metals' self-diffusion were off by 0.50 eV, or 54% of their measured size. Most guests' measurements are of the triple product, which includes segregation, and were compared with the route's top over the guest in the perfect crystal. The median of three of our higher-energy boundaries stood for a polycrystal. Each was taken in its easiest direction, though a real polycrystal needs the harder ones too.", "clean_boundary": {"method": "r²SCAN", "crystal": "bcc", "sigma": 9, "disorientation_deg": 38.94, "energy_J_m2": 2.654, "excess_volume_A": 0.35, "work_of_separation_J_m2": 5.47, "roomiest_hole_radius_A": 2.22, "roomiest_hole_radius_in_the_bulk_A": 1.77, "repeat_in_coincidence_cells": 1, "found_by": "A search of 4,197 trials on interatomic potentials, ranked by the learned PET-MAD, varied the grains' slide, the boundary's number of atoms and its repeat, at the crystal's composition. r²SCAN relaxed the lowest candidates, and this is the lowest of those that ended soundly, or the simplest that ties with it."}, "in_the_perfect_crystal": [{"defect": "H on a site", "searched": {"PET-MAD": {"starts": 7, "forms": 2}, "r²SCAN": {"forms": 2}}, "forms": [{"form": "A", "H": {"neighbours_A": {"W": [1.87, 2.23, 2.26, 2.26, 2.28]}, "next_atom_beyond_those_A": 3.38, "Voronoi_volume_A3": 13.8, "from_the_nearest_W_site_A": 1.29, "Bader_charge_e": -0.4}, "over_the_lowest_form_eV": {"r²SCAN": 0.0}}], "lowest_form_over_the_lowest_state_of_H_here_eV": {"r²SCAN": 2.3, "PBEsol": 2.12, "RPBE": 2.0}}, {"defect": "H as an interstitial", "searched": {"PET-MAD": {"starts": 18, "forms": 1, "paths": 11}, "r²SCAN": {"forms": 1, "paths": 1}}, "forms": [{"form": "A", "H": {"neighbours_A": {"W": [1.83, 1.83, 1.84, 1.84]}, "next_atom_beyond_those_A": 2.86, "Voronoi_volume_A3": 8.8, "Bader_charge_e": -0.59}, "over_the_lowest_form_eV": {"r²SCAN": 0.0}}], "lowest_form_over_the_lowest_state_of_H_here_eV": {"r²SCAN": 0.0, "PBEsol": 0.0, "RPBE": 0.0}, "main_hops": [{"hop": 1, "between_forms": ["A", "A"], "atoms_that_move_A": [["H", 1.11]], "H_at_the_top": {"neighbours_A": {"W": [1.77, 1.77, 1.79]}, "next_atom_beyond_those_A": 2.31, "Voronoi_volume_A3": 8.9, "Bader_charge_e": -0.57}, "top_over_its_two_ends_eV": {"r²SCAN": [0.22, 0.22]}, "top_over_the_lowest_form_eV": {"r²SCAN": 0.22}}], "lowest_route_in_any_direction": {"hops_in_a_repeat": 4, "repeat_A": 3.17, "highest_hop": 1, "migration_barrier_eV": {"r²SCAN": 0.22, "PBEsol": 0.21, "RPBE": 0.2}}}], "at_the_boundary": [{"defect": "H on a site", "searched": {"PET-MAD": {"starts": 28, "forms": 14}, "r²SCAN": {"forms": 2}}, "forms": [{"form": "A", "H": {"height_A": 0.3, "neighbours_A": {"W": [1.93, 1.99, 2.03]}, "next_atom_beyond_those_A": 2.37, "Voronoi_volume_A3": 13.2, "from_the_nearest_W_site_A": 1.29, "Bader_charge_e": -0.48}, "over_the_lowest_form_eV": {"r²SCAN": 0.0}}], "lowest_form_over_the_lowest_state_of_H_here_eV": {"r²SCAN": 1.99, "PBEsol": 1.94, "RPBE": 1.85}}, {"defect": "H as an interstitial", "searched": {"PET-MAD": {"starts": 99, "forms": 53, "paths": 753}, "r²SCAN": {"forms": 12, "paths": 12, "further_tops_looked_at": 27}}, "forms": [{"form": "A", "H": {"height_A": 0.05, "neighbours_A": {"W": [1.97, 2.0, 2.14, 2.16]}, "next_atom_beyond_those_A": 2.57, "Voronoi_volume_A3": 10.8, "Bader_charge_e": -0.44}, "over_the_lowest_form_eV": {"r²SCAN": 0.0}}, {"form": "B", "H": {"height_A": 0.02, "neighbours_A": {"W": [1.96, 2.03, 2.12, 2.17]}, "next_atom_beyond_those_A": 2.55, "Voronoi_volume_A3": 10.8, "Bader_charge_e": -0.43}, "over_the_lowest_form_eV": {"r²SCAN": 0.0}}, {"form": "C", "H": {"height_A": 0.14, "neighbours_A": {"W": [1.98, 2.0, 2.08, 2.23]}, "next_atom_beyond_those_A": 2.58, "Voronoi_volume_A3": 10.7, "Bader_charge_e": -0.44}, "over_the_lowest_form_eV": {"r²SCAN": 0.06}}, {"form": "D", "H": {"height_A": 0.78, "neighbours_A": {"W": [1.91, 1.91, 1.92, 2.05]}, "next_atom_beyond_those_A": 2.87, "Voronoi_volume_A3": 11.3, "Bader_charge_e": -0.51}, "over_the_lowest_form_eV": {"r²SCAN": 0.1}}, {"form": "E", "H": {"height_A": 1.73, "neighbours_A": {"W": [1.98, 2.03, 2.05, 2.21, 2.47, 2.55]}, "next_atom_beyond_those_A": 3.1, "Voronoi_volume_A3": 10.8, "Bader_charge_e": -0.45}, "over_the_lowest_form_eV": {"r²SCAN": 0.13}}, {"form": "F", "H": {"height_A": 2.26, "neighbours_A": {"W": [1.81, 1.82, 1.83, 1.92]}, "next_atom_beyond_those_A": 2.6, "Voronoi_volume_A3": 9.3, "Bader_charge_e": -0.57}, "over_the_lowest_form_eV": {"r²SCAN": 0.73}}, {"form": "G", "H": {"height_A": 3.81, "neighbours_A": {"W": [1.83, 1.84, 1.85, 1.87]}, "next_atom_beyond_those_A": 2.78, "Voronoi_volume_A3": 8.9, "Bader_charge_e": -0.58}, "over_the_lowest_form_eV": {"r²SCAN": 0.89}}, {"form": "H", "H": {"height_A": 4.33, "neighbours_A": {"W": [1.82, 1.83, 1.85, 1.86]}, "next_atom_beyond_those_A": 2.85, "Voronoi_volume_A3": 8.9, "Bader_charge_e": -0.58}, "over_the_lowest_form_eV": {"r²SCAN": 0.91}}, {"form": "I", "H": {"height_A": 4.01, "neighbours_A": {"W": [1.83, 1.83, 1.83, 1.85]}, "next_atom_beyond_those_A": 2.83, "Voronoi_volume_A3": 8.8, "Bader_charge_e": -0.58}, "over_the_lowest_form_eV": {"r²SCAN": 0.92}}, {"form": "J", "H": {"height_A": 2.96, "neighbours_A": {"W": [1.82, 1.82, 1.82, 1.84]}, "next_atom_beyond_those_A": 2.79, "Voronoi_volume_A3": 8.7, "Bader_charge_e": -0.57}, "over_the_lowest_form_eV": {"r²SCAN": 0.93}}], "lowest_form_over_the_lowest_state_of_H_here_eV": {"r²SCAN": 0.0, "PBEsol": 0.0, "RPBE": 0.0}, "main_hops": [{"hop": 1, "between_forms": ["E", "E"], "atoms_that_move_A": [["H", 0.52]], "H_at_the_top": {"height_A": 1.71, "neighbours_A": {"W": [1.98, 2.06, 2.17, 2.27, 2.29, 2.43]}, "next_atom_beyond_those_A": 3.28, "Voronoi_volume_A3": 10.8, "Bader_charge_e": -0.44}, "top_over_its_two_ends_eV": {"r²SCAN": [0.01, 0.01]}, "top_over_the_lowest_form_eV": {"r²SCAN": 0.14}}, {"hop": 2, "between_forms": ["B", "D"], "atoms_that_move_A": [["H", 1.94]], "H_at_the_top": {"height_A": 0.55, "neighbours_A": {"W": [1.84, 1.84, 1.86]}, "next_atom_beyond_those_A": 2.59, "Voronoi_volume_A3": 11.8, "Bader_charge_e": -0.49}, "top_over_its_two_ends_eV": {"r²SCAN": [0.18, 0.08]}, "top_over_the_lowest_form_eV": {"r²SCAN": 0.18}}, {"hop": 3, "between_forms": ["B", "D"], "atoms_that_move_A": [["H", 1.56]], "H_at_the_top": {"height_A": 0.55, "neighbours_A": {"W": [1.84, 1.85, 1.87]}, "next_atom_beyond_those_A": 2.58, "Voronoi_volume_A3": 11.9, "Bader_charge_e": -0.49}, "top_over_its_two_ends_eV": {"r²SCAN": [0.18, 0.08]}, "top_over_the_lowest_form_eV": {"r²SCAN": 0.18}}, {"hop": 4, "between_forms": ["E", "D"], "atoms_that_move_A": [["H", 1.68]], "H_at_the_top": {"height_A": 1.2, "neighbours_A": {"W": [1.94, 1.94, 1.99]}, "next_atom_beyond_those_A": 2.37, "Voronoi_volume_A3": 11.2, "Bader_charge_e": -0.47}, "top_over_its_two_ends_eV": {"r²SCAN": [0.11, 0.14]}, "top_over_the_lowest_form_eV": {"r²SCAN": 0.24}}, {"hop": 5, "between_forms": ["G", "J"], "atoms_that_move_A": [["H", 1.03]], "H_at_the_top": {"height_A": 3.34, "neighbours_A": {"W": [1.78, 1.79, 1.82]}, "next_atom_beyond_those_A": 2.23, "Voronoi_volume_A3": 8.9, "Bader_charge_e": -0.56}, "top_over_its_two_ends_eV": {"r²SCAN": [0.18, 0.14]}, "top_over_the_lowest_form_eV": {"r²SCAN": 1.07}}, {"hop": 6, "between_forms": ["F", "J"], "atoms_that_move_A": [["H", 1.22]], "H_at_the_top": {"height_A": 2.73, "neighbours_A": {"W": [1.76, 1.78, 1.78]}, "next_atom_beyond_those_A": 2.26, "Voronoi_volume_A3": 8.8, "Bader_charge_e": -0.56}, "top_over_its_two_ends_eV": {"r²SCAN": [0.36, 0.17]}, "top_over_the_lowest_form_eV": {"r²SCAN": 1.09}}, {"hop": 7, "between_forms": ["H", "I"], "atoms_that_move_A": [["H", 1.09]], "H_at_the_top": {"height_A": 4.17, "neighbours_A": {"W": [1.78, 1.78, 1.81]}, "next_atom_beyond_those_A": 2.28, "Voronoi_volume_A3": 8.9, "Bader_charge_e": -0.56}, "top_over_its_two_ends_eV": {"r²SCAN": [0.2, 0.19]}, "top_over_the_lowest_form_eV": {"r²SCAN": 1.11}}, {"hop": 8, "between_forms": ["I", "E"], "atoms_that_move_A": [["H", 2.42]], "H_at_the_top": {"height_A": 3.59, "neighbours_A": {"W": [1.76, 1.78, 1.79]}, "next_atom_beyond_those_A": 2.27, "Voronoi_volume_A3": 8.8, "Bader_charge_e": -0.58}, "top_over_its_two_ends_eV": {"r²SCAN": [0.19, 0.99]}, "top_over_the_lowest_form_eV": {"r²SCAN": 1.12}}], "lowest_route_along_[1-10]": {"hops_in_a_repeat": 5, "repeat_A": {"[1-10]": 4.48, "[22-1]": 0.0}, "highest_hop": 4, "migration_barrier_eV": {"r²SCAN": 0.24, "PBEsol": 0.28, "RPBE": 0.23}}, "lowest_route_along_[22-1]": {"hops_in_a_repeat": 8, "repeat_A": {"[1-10]": 2.24, "[22-1]": 4.75}, "highest_hop": 8, "migration_barrier_eV": {"r²SCAN": 1.12, "PBEsol": 1.16, "RPBE": 1.07}}}], "result": {"in the perfect crystal": {"carried_in_r²SCAN_by": "H as an interstitial", "activation_energy_eV": {"r²SCAN": 0.22, "PBEsol": 0.21, "RPBE": 0.2}}, "along [1-10]": {"carried_in_r²SCAN_by": "H as an interstitial", "activation_energy_eV": {"r²SCAN": 0.24, "PBEsol": 0.28, "RPBE": 0.23}}, "along [22-1]": {"carried_in_r²SCAN_by": "H as an interstitial", "activation_energy_eV": {"r²SCAN": 1.12, "PBEsol": 1.16, "RPBE": 1.07}}, "segregation_energy_eV_negative_if_bound": {"r²SCAN": -1.07, "PBEsol": -1.12, "RPBE": -1.02}, "easiest_top_over_the_lowest_state_in_the_perfect_crystal_eV": {"r²SCAN": -0.83, "PBEsol": -0.84, "RPBE": -0.79}, "easiest_direction_less_the_perfect_crystal_eV": {"r²SCAN": 0.02, "PBEsol": 0.07, "RPBE": 0.03}, "agreement": "In PBEsol the activation energy is higher along the boundary. In r²SCAN and RPBE the difference is within 0.05 eV of zero. They span 0.05 eV, or 71% of the largest.", "with_the_segregation_energy_counted": {"about": "That difference plus the segregation energy is the change in the activation energy of the flux of H, while it's dilute and in equilibrium with the perfect crystal. A strongly bound one soon fills its sites, and then gains less.", "easiest_direction_less_the_perfect_crystal_eV": {"r²SCAN": -1.05, "PBEsol": -1.05, "RPBE": -0.99}, "agreement": "The methods agree on the sign. In r²SCAN, PBEsol and RPBE that flux has a lower activation energy along the boundary. They span 0.06 eV, or 6% of the largest."}, "log10_rates": {"about": "The common logarithm of (kT/h) exp(−E/kT), per second, with that activation energy as E. The prefactor is assumed, and entropies and correlation are left out, so it may be off by a few powers of ten.", "at_100_C": {"easiest direction": {"r²SCAN": 9.6, "PBEsol": 9.1, "RPBE": 9.8, "spread": 0.7}, "perfect crystal": {"r²SCAN": 9.9, "PBEsol": 10.1, "RPBE": 10.2, "spread": 0.3}}, "at_400_C": {"easiest direction": {"r²SCAN": 11.4, "PBEsol": 11.1, "RPBE": 11.4, "spread": 0.3}, "perfect crystal": {"r²SCAN": 11.5, "PBEsol": 11.6, "RPBE": 11.6, "spread": 0.1}}}}, "structures": {"of": "H as an interstitial, at the boundary, relaxed in r²SCAN", "cell_A": [[8.9633, 0.0, 0.0], [0.0, 9.507, 0.0], [0.0, 0.0, 26.0919]], "boundary_at_z_A": 13.05, "symbols": "W W W W W W W W W W W W W W W W W W W W W W W W W W W W W W W W W W W W W W W W W W W W W W W W W W W W W W W W W W W W W W W W W W W W W W W W W W W W W W W W W W W W W W W W W W W W W W W W W W W W W W W W W W W W W W W W W W W W W W W W W W W W W W W W W W W W W W W W H", "lowest_form_A": [[-1.12, 2.42, 0.05], [1.12, 4.51, 0.35], [1.12, 1.89, 1.45], [1.12, 1.8, 24.79], [3.36, 2.42, 0.05], [5.6, 4.51, 0.35], [5.6, 1.89, 1.45], [5.6, 1.8, 24.79], [1.12, 7.17, 0.05], [3.36, 9.26, 0.35], [3.36, 6.64, 1.45], [3.36, 6.55, 24.79], [5.6, 7.17, 0.05], [7.84, 9.26, 0.35], [7.84, 6.64, 1.45], [7.84, 6.55, 24.79], [-1.12, 4.04, 2.12], [3.36, 1.35, 2.86], [1.12, 3.48, 3.6], [1.12, 0.82, 4.37], [-1.12, 2.94, 5.09], [3.36, 0.31, 5.84], [1.12, 2.42, 6.59], [-1.12, 4.53, 7.34], [3.36, 1.9, 8.08], [1.12, 4.02, 8.82], [1.12, 1.35, 9.58], [-1.12, 3.49, 10.35], [3.36, 0.78, 11.0], [1.12, 2.95, 11.74], [3.37, 2.33, 13.1], [1.11, 0.23, 13.39], [1.12, 2.88, 14.5], [3.36, 0.72, 15.2], [-1.12, 3.41, 15.91], [1.12, 1.28, 16.66], [1.12, 3.94, 17.42], [3.36, 1.81, 18.14], [-1.12, 4.45, 18.89], [1.12, 2.34, 19.65], [3.36, 0.23, 20.4], [-1.12, 2.86, 21.13], [1.12, 0.74, 21.87], [1.12, 3.4, 22.64], [3.36, 1.26, 23.4], [-1.12, 3.97, 24.07], [3.36, 4.04, 2.12], [7.84, 1.35, 2.86], [5.6, 3.48, 3.6], [5.6, 0.82, 4.37], [3.36, 2.94, 5.09], [7.84, 0.31, 5.84], [5.6, 2.42, 6.59], [3.36, 4.53, 7.34], [7.84, 1.9, 8.07], [5.6, 4.02, 8.82], [5.6, 1.35, 9.58], [3.36, 3.49, 10.35], [7.84, 0.78, 11.02], [5.6, 2.95, 11.74], [7.85, 2.34, 13.1], [5.63, 0.25, 13.44], [5.6, 2.87, 14.5], [7.84, 0.72, 15.17], [3.36, 3.41, 15.91], [5.6, 1.28, 16.66], [5.6, 3.94, 17.42], [7.84, 1.81, 18.14], [3.36, 4.45, 18.89], [5.6, 2.34, 19.65], [7.84, 0.23, 20.4], [3.36, 2.86, 21.13], [5.6, 0.74, 21.87], [5.6, 3.4, 22.64], [7.84, 1.26, 23.4], [3.36, 3.97, 24.07], [1.12, 8.8, 2.12], [5.6, 6.1, 2.86], [3.36, 8.23, 3.6], [3.36, 5.57, 4.36], [1.12, 7.7, 5.09], [5.6, 5.06, 5.84], [3.36, 7.17, 6.59], [1.12, 9.28, 7.34], [5.6, 6.65, 8.08], [3.36, 8.77, 8.81], [3.36, 6.11, 9.59], [1.12, 8.24, 10.34], [5.6, 5.53, 11.02], [3.36, 7.7, 11.73], [5.6, 7.09, 13.1], [3.36, 5.0, 13.4], [3.36, 7.62, 14.5], [5.6, 5.47, 15.16], [1.12, 8.16, 15.91], [3.36, 6.03, 16.65], [3.36, 8.69, 17.42], [5.6, 6.56, 18.14], [1.12, 9.2, 18.89], [3.36, 7.09, 19.65], [5.6, 4.98, 20.39], [1.12, 7.61, 21.13], [3.36, 5.49, 21.87], [3.36, 8.15, 22.64], [5.6, 6.02, 23.4], [1.12, 8.73, 24.07], [5.6, 8.8, 2.12], [10.09, 6.1, 2.86], [7.84, 8.23, 3.6], [7.84, 5.57, 4.37], [5.6, 7.7, 5.09], [10.08, 5.06, 5.84], [7.84, 7.17, 6.6], [5.6, 9.28, 7.34], [10.08, 6.65, 8.08], [7.84, 8.77, 8.82], [7.84, 6.11, 9.59], [5.6, 8.24, 10.35], [10.08, 5.53, 11.02], [7.84, 7.71, 11.74], [10.08, 7.08, 13.1], [7.84, 5.0, 13.4], [7.84, 7.62, 14.5], [10.08, 5.47, 15.17], [5.6, 8.16, 15.91], [7.84, 6.03, 16.65], [7.84, 8.69, 17.42], [10.08, 6.56, 18.14], [5.6, 9.2, 18.89], [7.84, 7.09, 19.65], [10.08, 4.98, 20.39], [5.6, 7.61, 21.13], [7.84, 5.49, 21.87], [7.84, 8.15, 22.64], [10.08, 6.02, 23.4], [5.6, 8.73, 24.07], [3.08, 0.39, 13.1]], "top_of_the_easiest_route_A": [[-1.12, 2.42, 0.05], [1.12, 4.51, 0.35], [1.12, 1.89, 1.45], [1.12, 1.8, 24.79], [3.36, 2.42, 0.05], [5.6, 4.51, 0.35], [5.6, 1.89, 1.45], [5.6, 1.8, 24.79], [1.12, 7.17, 0.05], [3.36, 9.26, 0.35], [3.36, 6.64, 1.45], [3.36, 6.55, 24.79], [5.6, 7.17, 0.05], [7.84, 9.26, 0.35], [7.84, 6.64, 1.45], [7.84, 6.55, 24.79], [-1.12, 4.04, 2.12], [3.36, 1.35, 2.86], [1.12, 3.48, 3.6], [1.12, 0.82, 4.36], [-1.12, 2.94, 5.09], [3.36, 0.31, 5.84], [1.12, 2.42, 6.59], [-1.12, 4.53, 7.34], [3.36, 1.9, 8.07], [1.12, 4.02, 8.81], [1.12, 1.36, 9.59], [-1.12, 3.48, 10.35], [3.36, 0.78, 11.02], [1.12, 2.96, 11.74], [3.36, 2.33, 13.1], [1.11, 0.24, 13.4], [1.12, 2.86, 14.5], [3.36, 0.71, 15.17], [-1.12, 3.4, 15.92], [1.12, 1.27, 16.66], [1.12, 3.93, 17.42], [3.36, 1.81, 18.15], [-1.12, 4.45, 18.9], [1.12, 2.34, 19.65], [3.36, 0.23, 20.4], [-1.12, 2.86, 21.13], [1.12, 0.74, 21.87], [1.12, 3.4, 22.64], [3.36, 1.26, 23.4], [-1.12, 3.98, 24.07], [3.36, 4.04, 2.12], [7.84, 1.35, 2.86], [5.6, 3.48, 3.6], [5.6, 0.82, 4.36], [3.36, 2.94, 5.09], [7.84, 0.31, 5.84], [5.6, 2.42, 6.59], [3.36, 4.53, 7.34], [7.84, 1.9, 8.08], [5.6, 4.02, 8.81], [5.6, 1.36, 9.58], [3.36, 3.49, 10.35], [7.84, 0.78, 11.02], [5.6, 2.94, 11.74], [7.84, 2.33, 13.1], [5.6, 0.24, 13.42], [5.6, 2.87, 14.5], [7.84, 0.72, 15.17], [3.36, 3.41, 15.92], [5.6, 1.28, 16.66], [5.6, 3.93, 17.42], [7.85, 1.81, 18.15], [3.36, 4.45, 18.9], [5.6, 2.34, 19.65], [7.84, 0.23, 20.4], [3.36, 2.86, 21.13], [5.6, 0.74, 21.87], [5.6, 3.4, 22.64], [7.84, 1.26, 23.4], [3.36, 3.97, 24.07], [1.12, 8.8, 2.12], [5.6, 6.1, 2.86], [3.36, 8.24, 3.6], [3.36, 5.57, 4.36], [1.12, 7.7, 5.09], [5.6, 5.06, 5.84], [3.36, 7.17, 6.59], [1.12, 9.28, 7.34], [5.6, 6.65, 8.07], [3.36, 8.77, 8.82], [3.35, 6.11, 9.58], [1.12, 8.25, 10.35], [5.57, 5.53, 11.0], [3.36, 7.71, 11.74], [5.59, 7.1, 13.1], [3.36, 4.99, 13.4], [3.37, 7.62, 14.5], [5.6, 5.47, 15.17], [1.12, 8.16, 15.92], [3.37, 6.03, 16.66], [3.36, 8.69, 17.42], [5.6, 6.56, 18.14], [1.12, 9.2, 18.9], [3.36, 7.09, 19.65], [5.6, 4.98, 20.4], [1.12, 7.61, 21.13], [3.36, 5.49, 21.87], [3.36, 8.15, 22.64], [5.6, 6.02, 23.4], [1.12, 8.73, 24.07], [5.6, 8.8, 2.12], [10.08, 6.1, 2.86], [7.84, 8.24, 3.6], [7.84, 5.58, 4.36], [5.6, 7.7, 5.09], [10.08, 5.06, 5.84], [7.84, 7.17, 6.59], [5.6, 9.28, 7.34], [10.08, 6.65, 8.07], [7.84, 8.77, 8.82], [7.84, 6.11, 9.56], [5.6, 8.25, 10.34], [10.09, 5.54, 11.01], [7.86, 7.7, 11.74], [10.1, 7.09, 13.1], [7.86, 4.97, 13.51], [7.85, 7.63, 14.5], [10.09, 5.47, 15.17], [5.61, 8.16, 15.92], [7.85, 6.03, 16.66], [7.85, 8.69, 17.42], [10.09, 6.56, 18.14], [5.6, 9.2, 18.9], [7.84, 7.09, 19.65], [10.09, 4.98, 20.4], [5.6, 7.61, 21.13], [7.84, 5.49, 21.87], [7.84, 8.15, 22.64], [10.08, 6.02, 23.4], [5.6, 8.73, 24.07], [-1.67, 5.8, 11.84]]}, "run_times": ["search for forms and paths on the learned potential PET-MAD, 13 runs (128 to 137 atoms): 2 to 841 s each on 8 vCPUs (AMD EPYC, Intel Xeon).", "search for forms and paths on the learned potential PET-MAD (137 atoms): 3,455 s on 16 vCPUs (Intel Xeon).", "force constants on the learned potential PET-MAD, from which DFT's optimiser starts, 12 runs (136 to 137 atoms): 47 to 141 s each on 8 vCPUs (AMD EPYC, Intel Xeon).", "r²SCAN relaxations of forms, paths and saddles in the DFT code, 15 runs (136 to 137 atoms): 17 to 133 s each on one H100.", "r²SCAN single point, with a search for lower electronic states, in the DFT code, 22 runs (128 to 137 atoms): 36 to 66 s each on one H100.", "PBEsol stresses of the perfect crystal, for its lattice, in the DFT code (1 atoms): 4 s on 16 vCPUs (AMD EPYC).", "PBEsol single point, with a search for lower electronic states, in the DFT code, 2 runs (136 atoms): 24 to 33 s each on one H100.", "RPBE stresses of the perfect crystal, for its lattice, in the DFT code (1 atoms): 5 s on 16 vCPUs (AMD EPYC).", "RPBE single point, with a search for lower electronic states, in the DFT code, 7 runs (136 to 137 atoms): 25 to 36 s each on one H100.", "PBEsol single point, with a search for lower electronic states, in the DFT code, 10 runs (128 to 137 atoms): 151 to 869 s each on 16 vCPUs (AMD EPYC 9755, Intel Xeon).", "RPBE single point, with a search for lower electronic states, in the DFT code, 5 runs (128 to 137 atoms): 161 to 773 s each on 16 vCPUs (AMD EPYC, AMD EPYC 9755, Intel Xeon).", "r²SCAN single point, with a search for lower electronic states, in the DFT code, 2 runs (128 to 136 atoms): 710 to 2,678 s each on 16 vCPUs (Intel Xeon).", "r²SCAN relaxations of forms, paths and saddles in the DFT code, 3 runs (128 to 129 atoms): 517 to 1,057 s each on 8 vCPUs (AMD EPYC 9755)."]}